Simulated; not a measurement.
{"property": "segregation of a dopant, solute or vacancy to a planar fault", "host": "InN", "host_structure": "wurtzite", "fault": "I1 stacking fault on (0 0 0 1)", "guest": "interstitial Na, at a charge of +1", "series": ["Interstitials at the I1 stacking fault on (0 0 0 1) in wurtzite InN"], "definition": "A segregation energy is that of the cell with the guest at a site, less that with it at the reference, 11.4 Å from the fault's middle. A negative one means that the fault binds the guest. The cell has a uniform background of opposite charge, and no free carriers. The record is for this charge alone, which needn't be the stable one. The fault is polar: in r²SCAN an electron's potential energy steps by −0.099 eV across it, as the height rises towards the cation face. So a positive guest lies 0.099 eV higher anywhere above the fault, until free carriers screen the step. Its energies are shifted to count from the crystal on the other side, with the repeated cell's own field taken out. Every method takes r²SCAN's step, so they agree more than they otherwise would.", "method": "r²SCAN, with plane waves and PAW, in a fixed periodic cell of 216 sites, in which the faults lie 26 Å apart and the guest 12.3 Å from its images. The learned potential PET-MAD, which knows no charge, relaxed 30 starts, in the empty spheres and bonds near the fault and far from it. r²SCAN relaxed every atom from 17 starts, among them the potential's lowest forms, shaken and without symmetry. The plane waves faded out smoothly about a cutoff of 510 eV, with Gaussian smearing of 0.01 eV, and energies are taken to zero width. The k-mesh was 2×2×1, shifted off Γ. The DFT code's search for lower electronic states ran on each final structure, and included magnetic ones. HSE06 and PBEsol repeated the main sites as single points on r²SCAN's structures, at 480 and 480 eV. The structures were scaled by 0.998 for PBEsol, which brings the pure host to that functional's own volume. There is no spin–orbit coupling, and no vibration or temperature. Neighbours are listed out to 2.64 Å, or to 1.22 times the nearest one's distance if that is more.", "known_errors": "No segregation energy has been checked against a measurement. Wider or longer cells moved ten guests' energies by 0.003 eV (3%) on average, and at most by 0.019. A search with about three times the starts, and harder shakes, changed one of 32 cases drawn at random by over 0.01 eV: an interstitial H, by 0.08. None of those guests had a lone pair.", "segregation_energy_on_the_lowest_site_found_in_the_fault's_own_layers_eV": {"r2SCAN": 0.288, "HSE06": 0.248, "PBEsol": 0.286}, "agreement": "The methods agree on the sign. They span 0.04, or 15% of their mean size.", "lowest_site_near_the_fault": {"height_ang": -2.87, "segregation_energy_eV": {"r2SCAN": -0.002, "HSE06": -0.005, "PBEsol": 0.002}}, "sites": [{"height_ang": 0.36, "segregation_energy_eV": {"r2SCAN": 0.288, "HSE06": 0.248, "PBEsol": 0.286}, "r2SCAN": {"neighbours_ang": "1 N at 2.162, 3 N at 2.168", "bader_charge_e": 0.78, "gap_on_a_mesh_that_misses_the_band_edges_eV": 1.01}}, {"height_ang": -0.36, "segregation_energy_eV": {"r2SCAN": 1.047}, "r2SCAN": {"neighbours_ang": "3 N at 2.431, 1 In at 2.436, 3 N at 2.440, 3 In at 2.450", "bader_charge_e": 0.8, "gap_on_a_mesh_that_misses_the_band_edges_eV": 1.01}}, {"height_ang": -2.87, "segregation_energy_eV": {"r2SCAN": -0.002, "HSE06": -0.005, "PBEsol": 0.002}, "r2SCAN": {"neighbours_ang": "3 N at 2.283, 3 In at 2.549, 3 N at 2.654", "bader_charge_e": 0.8, "gap_on_a_mesh_that_misses_the_band_edges_eV": 1.03}}, {"height_ang": 2.87, "segregation_energy_eV": {"r2SCAN": 0.103}, "r2SCAN": {"neighbours_ang": "3 N at 2.283, 3 In at 2.548, 3 N at 2.659", "bader_charge_e": 0.8, "gap_on_a_mesh_that_misses_the_band_edges_eV": 1.0}}, {"height_ang": -5.73, "segregation_energy_eV": {"r2SCAN": -0.001}, "r2SCAN": {"neighbours_ang": "3 N at 2.283, 3 In at 2.549, 3 N at 2.652", "bader_charge_e": 0.8, "gap_on_a_mesh_that_misses_the_band_edges_eV": 1.06}}, {"height_ang": 5.73, "segregation_energy_eV": {"r2SCAN": 0.1}, "r2SCAN": {"neighbours_ang": "3 N at 2.282, 3 In at 2.549, 3 N at 2.652", "bader_charge_e": 0.8, "gap_on_a_mesh_that_misses_the_band_edges_eV": 1.0}}, {"height_ang": -11.45, "role": "the reference", "stands_at_eV": 0.0, "r2SCAN": {"neighbours_ang": "3 N at 2.282, 3 In at 2.549, 3 N at 2.654", "bader_charge_e": 0.8, "gap_on_a_mesh_that_misses_the_band_edges_eV": 1.05}}, {"height_ang": 11.45, "segregation_energy_eV": {"r2SCAN": 0.099}, "r2SCAN": {"neighbours_ang": "3 N at 2.283, 3 In at 2.549, 3 N at 2.652", "bader_charge_e": 0.8, "gap_on_a_mesh_that_misses_the_band_edges_eV": 1.03}}], "clean_fault_r2SCAN": {"energy_mJ_per_m2": 40.8, "expansion_along_the_normal_ang": 0.02, "volume_for_each_site_ang3": 15.6}, "perfect_crystal_r2SCAN": {"space_group": "P6_3mc (186)", "unstrained_cell_to_which_the_indices_refer": {"a_ang": 3.548, "b_ang": 3.548, "c_ang": 5.722, "alpha": 90.0, "beta": 90.0, "gamma": 120.0}, "bulk_modulus_at_fixed_shape_and_sites_GPa": 140, "unstrained_gap_eV": 0.08}, "structures_r2SCAN": {"about": "The atoms are those nearest the guest, in Å from it, with z along the fault's normal.", "cell_ang": [[10.643, -6.145, 0.0], [0.0, 12.289, 0.0], [-1.774, 1.024, 25.769]], "at_a_height_of_0.36_ang": ["Na 0.000 0.000 0.000", "N 0.000 0.000 -2.162", "N 1.771 1.022 0.722", "N 0.000 -2.044 0.722", "N -1.771 1.022 0.722", "In 1.884 -1.088 1.521", "In -1.885 -1.088 1.521", "In 0.000 2.176 1.521", "In 1.877 1.084 -1.556", "In 0.000 -2.167 -1.556", "In -1.877 1.084 -1.556"], "at_the_reference": ["Na 0.000 0.000 0.000", "N 1.761 -1.017 1.035", "N 0.000 2.034 1.035", "N -1.762 -1.017 1.035", "In -1.945 -1.123 -1.206", "In 0.000 2.246 -1.206", "In 1.945 -1.123 -1.206", "N 1.729 0.998 -1.749", "N 0.000 -1.996 -1.749", "N -1.729 0.998 -1.749", "In 1.838 1.062 1.825", "In 0.000 -2.123 1.825", "In -1.839 1.061 1.825"]}, "run_times": ["r²SCAN relaxation of the perfect crystal, in the DFT code (4 atoms): 14 s on 8 vCPUs (AMD EPYC).", "r²SCAN relaxation of a fault, with single points of it and of the perfect crystal, in the DFT code, 2 runs (18 to 34 atoms): 140 to 239 s each on 16 vCPUs (AMD EPYC, Intel Xeon).", "a search of a guest's sites and forms on the learned potential PET-MAD (216 atoms): 329 s on 16 vCPUs (AMD EPYC).", "r²SCAN runs of the wide cell without a guest, in the DFT code, 2 runs (216 atoms): 22 to 761 s each on 16 vCPUs (AMD EPYC, Intel Xeon).", "r²SCAN relaxation and single point of a guest at one site, in the DFT code, 17 runs (217 atoms): 426 to 1,562 s each on 16 vCPUs (AMD EPYC, Intel Xeon).", "HSE06 single points on r²SCAN's structures, in the DFT code (217 atoms): 6,619 s on 32 vCPUs (Intel Xeon).", "PBEsol search for the perfect crystal's volume, in the DFT code (4 atoms): 5 s on 8 vCPUs (AMD EPYC).", "PBEsol single points on r²SCAN's structures, in the DFT code, 3 runs (217 atoms): 383 to 552 s each on 16 vCPUs (AMD EPYC, Intel Xeon)."]}